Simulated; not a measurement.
{"formula": "RaAl2Sb2O7", "space_group": "R32", "property": "effective masses", "method": {"name": "r²SCAN without spin–orbit coupling or phonons, as the bare bands' conductivity masses, averaged over each edge's carriers at 300 K", "program": "The DFT code and BoltzTraP2 26.3.1", "known_error": "In our tests against HSE06 with spin–orbit coupling, r²SCAN's mean masses were 8% off for the electrons of 12 semiconductors and 13% off for the holes of nine, which were mostly too light."}, "notes": ["A carrier's mass is the harmonic mean over directions.", "The distance to the next band is the least at one k-point, among the states within 0.1 eV of the edge.", "Coordinates of k are in the reciprocal axes of the conventional cell.", "The remaining notes are on the crystal's structure and ground state.", "Nearly all the compounds of Ra from which the hull is built are copies of like elements' compounds, so a missing competing phase is likelier than usual.", "The gap in r²SCAN is typically 20 to 30% too narrow, by our tests."], "structure": {"cell": {"a": 5.509, "c": 24.323}, "sites": [["Ra", "3a", 0, 0, 0], ["Al", "6c", 0, 0, 0.4296], ["Sb", "6c", 0, 0, 0.2202], ["O", "3b", 0, 0, 0.5], ["O", "18f", 0.0001, 0.5769, 0.9301]], "relaxed_in": "r²SCAN", "starting_structure": "a guess, made by putting other elements into another crystal's structure, with its cell estimated from like compounds, by learned potentials and a fit to DFT's volumes"}, "values": {"electron_mass_mₑ": 0.92, "electron_masses_by_direction_mₑ": {"in the ab plane": 0.62, "along c": 23}, "electron_density_of_states_mass_mₑ": 3.5, "effective_density_of_conduction_states_at_300_K_per_cm3": 1.6e+20, "conduction_bottom_at": "near k = (0.34, 0.34, 0)", "distance_to_the_next_conduction_band_eV": 1.11, "hole_mass_mₑ": 2.4, "hole_masses_by_direction_mₑ": {"in the ab plane": 5.2, "along c": 1.2}, "hole_density_of_states_mass_mₑ": 2.6, "effective_density_of_valence_states_at_300_K_per_cm3": 1e+20, "valence_top_at": "Γ", "distance_to_the_next_valence_band_eV": 0.57}, "ground_state": {"method": "r²SCAN", "program": "dft", "energy_above_hull_meV_per_atom": 0, "magnetic_order": "none"}, "run_times": {"this_property": ["r²SCAN single point with band energies (12 atoms, 49 k-points, bands at 35 k-points): 24 s on 4 vCPUs (Intel Xeon).", "r²SCAN single point with band energies, 4 runs (12 atoms, 49 k-points): from 23 s (bands at 216 k-points) to 34 s (bands at 320 k-points) on 16 vCPUs (Intel Xeon), summing to 1.9 min.", "BoltzTraP2, band interpolation and Boltzmann transport (12 atoms, 3 bands, 461 irreducible k-points): 3 s on 4 vCPUs (AMD EPYC).", "Together these used 32 vCPU-minutes."]}}